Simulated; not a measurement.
{"formula": "BaNiZn", "space_group": "Pnma", "property": "plasma frequency and Fermi velocity", "method": {"name": "r²SCAN", "program": "The DFT code and BoltzTraP2 26.3.1", "known_error": "In our tests on 28 metals, its plasma frequencies missed the measured ones by 13% in the median and were mostly too high, most of all in the magnets Fe and FeSn, at 1.7 and 2.6 times the measured."}, "notes": ["BoltzTraP2 interpolated the bands from 288 irreducible k-points. The sums over the Fermi surface are at 300 K, without spin–orbit coupling. The plasma frequency is Drude's, unscreened. All electrons are taken to have one mean free path λ, which isn't calculated. Correlations that make electrons heavier are left out."], "caution": "The crystal's structure or ground state is in some doubt; see the notes after the results.", "values": {"plasma_frequency_eV": 2.39, "rms_fermi_velocity_1e5_m_per_s": 4.0, "resistivity_times_mean_free_path_1e-16_ohm_m2": 36.9, "lowest_plasma_frequency_eV": 1.82, "highest_plasma_frequency_eV": 3.02, "resistivity_times_mean_free_path_along_best_axis_1e-16_ohm_m2": 26.6, "resistivity_times_mean_free_path_along_worst_axis_1e-16_ohm_m2": 50.8}, "structure": {"cell": {"a": 8.251, "b": 4.193, "c": 9.249}, "sites": [["Ba", "4c", 0.0069, 0.25, 0.2092], ["Ni", "4c", 0.4143, 0.25, 0.9868], ["Zn", "4c", 0.2035, 0.25, 0.5439]], "relaxed_in": "r²SCAN", "starting_structure": "a guess, made by putting other elements into a known structure and scaling its cell"}, "ground_state": {"method": "r²SCAN", "program": "dft", "energy_above_hull_meV_per_atom": 102, "magnetic_order": "none"}, "notes_on_the_results": {"notes": ["The plasma frequency is 3.02 eV along b, 2.17 along c and 1.82 along a, with a root mean square of 2.39. On their own k-mesh, these sums have 0.36 states per eV and atom at the Fermi level.", "The resistivity times λ is 26.6 × 10⁻¹⁶ Ω m² along b, 41.6 along c and 50.8 along a, with a harmonic mean of 36.9.", "The remaining notes are on the crystal's structure and ground state.", "The crystal's relaxation moved far from the starting structure."]}, "run_times": {"this_property": ["r²SCAN single point with band energies, 5 runs (12 atoms, 160 k-points): from 13 s (bands at 288 k-points) to 37 s (bands at 320 k-points) on 16 vCPUs, summing to 2.0 min.", "BoltzTraP2, band interpolation and Boltzmann transport, 3 runs (12 atoms, 8 bands): from 3 s (60 irreducible k-points) to 4 s (126 irreducible k-points) on 4 vCPUs (AMD EPYC), summing to 10 s.", "Together these used 33 vCPU-minutes."]}}